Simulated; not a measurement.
{"series": "Selective deposition: HfCl₄ [hafnium tetrachloride] on a layer of butanal on each surface", "what_changes": "the surface", "about": "These values are gathered from the members' own records, and the series may have further members that aren't given here. A pair of members is compared in the methods that have both. The methods disagree on it if two put it in opposite orders, each by more than any stated margin, and it's otherwise too close to tell if one is within that margin. Signs are counted likewise. A percentage is null where the mean size is within the margin. Agreement between methods doesn't show that they're right.", "quantities": [{"quantity": "the whole precursor's adsorption energy on the full layer, in eV", "methods_and_checks": ["Plane-wave PAW DFT on slabs in the DFT code. Learned potentials proposed the structures, r²SCAN+rVV10 converged them, and any other method is a single point on those. Energies have no zero-point terms. Each member has the fastest of its searched reactions, by transition-state theory at 250 °C and 10 Pa, so the sort can change along the series. A product can fall back until its by-product leaves, or until a further step uses it up, which is assumed to take a second. An H atom that splits off an arriving molecule on a metal is assumed not to return. The layer is one packing in a small periodic cell, on an ideal slab, and a missing molecule repeats in every cell. A real layer has a range of gaps, and boundaries and dirt, and can spread aside to make room. A co-reactant can also change it, as by hydrolysing a silane's remaining ligands. So these numbers don't say whether a real film grows. No barrier in a layer has been checked against a measurement. Forty cases on layers were searched again, from another seed and with twice the effort. In r²SCAN+rVV10, 76 bound states moved by 0.06 eV on average (5% of the binding), and three were lower by 0.2 to 0.9 eV. 126 reactions' tops moved by 0.15 eV (13% of their mean distance from the gas's level): 12 were lower by 0.2 to 1.3 eV, and 14 higher by 0.2 to 1.0. So the fastest rate at 250 °C moved over a hundredfold on 17 of 75 faces. Both searches share their potentials and their rules for sites, and can miss the same path. These are calculated steps on ideal slabs, and no forecast of whether or where a film grows, even where the methods agree. A rule that we built on such steps called 22 of 50 published cases of selective deposition rightly (44%), where always saying “no selectivity” gets 25."], "members": [{"member": "amorphous Si₃N₄ with 4.3 NH₂ and 4.3 NH per nm²", "r²SCAN+rVV10": -1.92, "rev-vdW-DF2": -1.64, "optB88-vdW": -1.86, "HSE06-D3(BJ)": -2.16, "ωB97M-V": -2.06}, {"member": "bare C54-TiSi₂(001)", "r²SCAN+rVV10": -1.66, "rev-vdW-DF2": -1.44, "optB88-vdW": -1.7}, {"member": "bare Co(0001)", "rev-vdW-DF2": -0.3, "optB88-vdW": -0.47}, {"member": "bare Pt(111)", "r²SCAN+rVV10": -0.4, "rev-vdW-DF2": -0.33, "optB88-vdW": -0.5}, {"member": "bare Ru(0001)", "note": "It binds more strongly beyond a barrier to its entry.", "r²SCAN+rVV10": -0.48, "rev-vdW-DF2": -0.42, "optB88-vdW": -0.6}]}, {"quantity": "the energy of the fastest reaction's top on the full layer, from the reactants, in eV"}, {"quantity": "the whole precursor's adsorption energy on the layer with one molecule missing, in eV"}, {"quantity": "the energy of the fastest reaction's top on the layer with one molecule missing, from the reactants, in eV"}]}